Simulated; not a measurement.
{"formula": "Ag4Mo5O17", "space_group": "P-1", "property": "effective masses", "method": {"name": "r²SCAN without spin–orbit coupling or phonons, as the bare bands' conductivity masses, averaged over each edge's carriers at 300 K", "program": "The DFT code and BoltzTraP2 26.3.1"}, "notes": ["A carrier's mass is the harmonic mean over directions.", "The distance to the next band is the least at one k-point, among the states within 0.1 eV of the edge.", "Coordinates of k are in the reciprocal axes of the conventional cell.", "The remaining notes are on the crystal's structure and ground state.", "r²SCAN puts Cu's and Ag's filled d levels too high, so such a compound's gap is typically 0.8 to 1.5 eV too narrow, and can close."], "caution": "Some of these results are doubtful; see the notes after them.", "structure": {"cell": {"a": 7.255, "b": 9.674, "c": 11.415, "alpha": 108.03, "beta": 92.97, "gamma": 106.81}, "sites": [["Ag", "2i", 0.0476, 0.2896, 0.0809], ["Ag", "2i", 0.1741, 0.8949, 0.2727], ["Ag", "2i", 0.2127, 0.7707, 0.5325], ["Ag", "2i", 0.3086, 0.4786, 0.4068], ["Mo", "2i", 0.157, 0.4499, 0.6818], ["Mo", "2i", 0.268, 0.0459, 0.8509], ["Mo", "2i", 0.3635, 0.1861, 0.6208], ["Mo", "2i", 0.375, 0.628, 0.0265], ["Mo", "2i", 0.4913, 0.2128, 0.1908], ["O", "2i", 0.0359, 0.4893, 0.2644], ["O", "2i", 0.0641, 0.0921, 0.8942], ["O", "2i", 0.0982, 0.3956, 0.5172], ["O", "2i", 0.1128, 0.267, 0.7028], ["O", "2i", 0.1684, 0.6733, 0.0642], ["O", "2i", 0.2284, 0.8623, 0.8626], ["O", "2i", 0.2305, 0.0077, 0.679], ["O", "2i", 0.2301, 0.1006, 0.4738], ["O", "2i", 0.28, 0.2565, 0.2192], ["O", "2i", 0.331, 0.4428, 0.0318], ["O", "2i", 0.3392, 0.5891, 0.8501], ["O", "2i", 0.3383, 0.6624, 0.6649], ["O", "2i", 0.4105, 0.8418, 0.3975], ["O", "2i", 0.4314, 0.3921, 0.646], ["O", "2i", 0.439, 0.0264, 0.1986], ["O", "2i", 0.4493, 0.1665, 0.0079], ["O", "2i", 0.4458, 0.2482, 0.8285]], "relaxed_in": "r²SCAN", "starting_structure": "a guess, made by putting other elements into another crystal's structure, and relaxing or resizing it with learned potentials"}, "values": {"electron_mass_mₑ": 4.5, "electron_masses_by_direction_mₑ": {"at 11° from [01−1]": 2.2, "at 3° from [011]": 5.7, "at 3° from the normal to the bc plane": 34}, "electron_density_of_states_mass_mₑ": 4.8, "effective_density_of_conduction_states_at_300_K_per_cm3": 2.6e+20, "conduction_bottom_at": "Γ", "distance_to_the_next_conduction_band_eV": 0.05, "hole_mass_mₑ": 2.9, "hole_masses_by_direction_mₑ": {"at 14° from a": 1.4, "at 14° from b": 3.6, "at 16° from the normal to the ab plane": 20}, "hole_density_of_states_mass_mₑ": 4.6, "effective_density_of_valence_states_at_300_K_per_cm3": 2.5e+20, "valence_top_at": "near k = (0.05, 0.06, 0.32)", "distance_to_the_next_valence_band_eV": 0.0}, "ground_state": {"method": "r²SCAN", "program": "dft", "energy_above_hull_meV_per_atom": 0, "magnetic_order": "none"}, "notes_on_the_results": {"notes": ["The valence band comes within 0.02 eV of its top at Γ too."], "on_the_method": {"known_error": "We have no test on bands as narrow as its electrons', whose masses depend strongly on the functional, and whose real carriers often hop as small polarons, while in our tests the holes' masses of nine semiconductors were 13% off HSE06's."}}, "run_times": {"this_property": ["r²SCAN single point with band energies, 7 runs (52 atoms, 18 k-points): from 12 s (bands at 1 k-point) to 2.9 min (bands at 320 k-points) on 16 vCPUs, summing to 11 min.", "BoltzTraP2, band interpolation and Boltzmann transport (52 atoms, 13 bands, 659 irreducible k-points): 32 s on 4 vCPUs (AMD EPYC).", "Together these used 3.1 vCPU-hours."]}}